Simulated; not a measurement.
{"subject": "Diffusion of the Al vacancy along the coincidence interface of NiAl(110) with two sheets of graphene", "series": ["Vacancies, alone or with a guest, diffusing along the coincidence interface of NiAl(110) with two sheets of graphene, in which the moving element changes", "Diffusion of the Al vacancy along interfaces of NiAl (CsCl type), in which the liner or cap changes"], "method": "Plane-wave PAW r²SCAN+rVV10, at a cutoff of 480 eV, with no spin–orbit coupling, zero-point energy, tunnelling or entropy. The periodic cell has 188 sites and one defect, 8.6 Å from its images. Its size is fixed, as are the atoms at its second interface, 13.7 Å away through the NiAl and 7.0 Å on the other side. The sheets were kept from sliding as a whole. The perfect crystal's cell has 128 sites, and meshes that are about as dense. A learned potential proposed the defect's forms and the hops between them, some of several atoms at once, from 4.5 Å into the NiAl, where heights are negative, to 1.0 Å beyond the interface. An optimiser of ours then relaxed on r²SCAN+rVV10's forces the forms that might be lowest, and the forms and saddles of the lowest routes, aiming at 0.03 eV/Å, on 5 k-points and with a Gaussian smearing of 0.25 eV. Those runs had no spin. Hops in which atoms pass from site to site in a ring round the cell, or that take an antisite about half its width from the rest of the defect, were left out. Each relaxed hop was traced from end to end, in steps that move no atom by more than about 1 Å, so a short one may have no points but its ends and its top. No frequencies were calculated. Each energy is a single point on 29 k-points, with a search for lower electronic states, extrapolated from a smearing of 0.15 eV. There the program solves a few k-points and interpolates to the rest, and the search's trials take a coarser mesh. The other methods are such single points on r²SCAN+rVV10's deciding structures, on 29 k-points, scaled to their own volume of NiAl: rev-vdW-DF2 (390 eV, lengths × 1.0083) and RPBE+D4 (390 eV, lengths × 0.9979). Lengths, charges and moments are r²SCAN+rVV10's. A route is a chain of hops that carries the defect on without end, at least partly along the named direction, and its migration barrier is its highest point over that defect's lowest form. Either element could hop into the vacancy, making antisites near it (up to three in the search's starts), so the defect is any such group that lacks one Al atom, and it travels whole. Routes that need a second vacancy are left out. The clean interface has the crystal's composition, and a strongly bound defect may mean that a real one doesn't. Each migration barrier counts from the lowest state in its own cell, so where the interface binds the mover it can have a higher one than the crystal and still carry more.", "known_errors": "In random cases without a gap, a second search, twice as hard and on another potential, changed the easiest direction's value by 0.03 eV on average (2% of the mean value), and by over 0.1 eV in 4 of 32, and the other direction's by 0.02 eV on average (1% of the mean value), and by over 0.1 eV in 3 of 32. In tests, mostly of metals' grain boundaries, a new search in a cell of about twice the area changed the easiest direction's value by 0.15 eV on average (8% of the mean value), and by over 0.1 eV in 7 of 12, and the other direction's by 0.13 eV on average (6% of the mean value), and by over 0.1 eV in 3 of 11. One ordered boundary or interface at 0 K isn't a real one, which is more disordered and has many routes. ", "lab_check": "This sort missed its lab check, of activation energies along wires' interfaces. Differences between liners or caps were off by 0.39 eV, or 128% of their measured size. Real liners and caps are often amorphous, and ours are crystals.", "clean_interface": {"method": "r²SCAN+rVV10", "surface_cells_of_wire_and_partner": [9, 20], "angle_between_their_shortest_lattice_vectors_deg": 30.0, "wire_strain_percent": 0, "partner_principal_strains_percent": [0.8, -1.2], "wire_thickness_A": 13.7, "partner_thickness_A": 7.0, "wire_atoms_in_a_full_layer": 18, "wire_atoms_added_at_the_interface": 0, "wires_outer_layers": [{"atoms": 18, "spacing_from_the_partners_first_layer_A": 3.64}], "pairs_across_the_interface": {"Al-C": {"shortest_A": 3.58}, "Ni-C": {"shortest_A": 3.73}}, "work_of_separation_J_m2": 0.39, "work_of_parting_one_layer_within_the_wire_J_m2": 4.08, "found_by": "learned potentials' searches over translations and the number of the wire's formula units, with the lowest forms relaxed in r²SCAN+rVV10. The orientation and termination were chosen, and the interface was kept sharp."}, "in_the_perfect_crystal": [{"defect": "the Al vacancy", "searched": {"PET-MAD": {"starts": 131, "forms": 92, "paths": 103}, "r²SCAN+rVV10": {"forms": 8, "paths": 1, "further_tops_looked_at": 1}}, "forms": [{"form": "A", "antisites": ["Ni on Al, 2.5 Å from the empty site"], "element_of_the_empty_site": "Ni", "emptiest_Ni_site_before_it_was_emptied": {"neighbours_A": {"Al": [2.47, 2.47, 2.47, 2.47, 2.47, 2.47, 2.47, 2.47], "Ni": [2.86, 2.86, 2.86, 2.86, 2.86, 2.86]}, "next_atom_beyond_those_A": 4.04, "Voronoi_volume_A3": 11.7}, "nearest_atom_to_that_site_now_A": 2.32, "over_the_lowest_form_eV": {"r²SCAN+rVV10": 0.0}}, {"form": "B", "antisites": ["Ni on Al, 4.7 Å from the empty site"], "element_of_the_empty_site": "Ni", "emptiest_Ni_site_before_it_was_emptied": {"neighbours_A": {"Al": [2.47, 2.47, 2.47, 2.47, 2.47, 2.47, 2.47, 2.47], "Ni": [2.86, 2.86, 2.86, 2.86, 2.86, 2.86]}, "next_atom_beyond_those_A": 4.04, "Voronoi_volume_A3": 11.7}, "nearest_atom_to_that_site_now_A": 2.41, "over_the_lowest_form_eV": {"r²SCAN+rVV10": 0.09}}, {"form": "C", "emptiest_Al_site_before_it_was_emptied": {"neighbours_A": {"Ni": [2.47, 2.47, 2.47, 2.47, 2.47, 2.47, 2.47, 2.47], "Al": [2.86, 2.86, 2.86, 2.86, 2.86, 2.86]}, "next_atom_beyond_those_A": 4.04, "Voronoi_volume_A3": 11.7}, "nearest_atom_to_that_site_now_A": 2.43, "over_the_lowest_form_eV": {"r²SCAN+rVV10": 0.52}}, {"form": "D", "antisites": ["Al on Ni, 4.9 Å from the empty site", "Ni on Al, 2.5 Å from the empty site", "Ni on Al, 4.7 Å from the empty site"], "element_of_the_empty_site": "Ni", "emptiest_Ni_site_before_it_was_emptied": {"neighbours_A": {"Al": [2.47, 2.47, 2.47, 2.47, 2.47, 2.47, 2.47, 2.47], "Ni": [2.86, 2.86, 2.86, 2.86, 2.86, 2.86]}, "next_atom_beyond_those_A": 4.04, "Voronoi_volume_A3": 11.7}, "nearest_atom_to_that_site_now_A": 2.05, "over_the_lowest_form_eV": {"r²SCAN+rVV10": 1.72}}, {"form": "E", "antisites": ["Al on Ni, 4.0 Å from the empty site", "Ni on Al, 2.5 Å from the empty site", "Ni on Al, 4.7 Å from the empty site"], "element_of_the_empty_site": "Ni", "emptiest_Ni_site_before_it_was_emptied": {"neighbours_A": {"Al": [2.47, 2.47, 2.47, 2.47, 2.47, 2.47, 2.47, 2.47], "Ni": [2.86, 2.86, 2.86, 2.86, 2.86, 2.86]}, "next_atom_beyond_those_A": 4.04, "Voronoi_volume_A3": 11.7}, "nearest_atom_to_that_site_now_A": 2.26, "over_the_lowest_form_eV": {"r²SCAN+rVV10": 1.8}}, {"form": "F", "antisites": ["Al on Ni, 4.0 Å from the empty site", "Ni on Al, 2.5 Å from the empty site", "Ni on Al, 4.7 Å from the empty site"], "element_of_the_empty_site": "Ni", "emptiest_Ni_site_before_it_was_emptied": {"neighbours_A": {"Al": [2.47, 2.47, 2.47, 2.47, 2.47, 2.47, 2.47, 2.47], "Ni": [2.86, 2.86, 2.86, 2.86, 2.86, 2.86]}, "next_atom_beyond_those_A": 4.04, "Voronoi_volume_A3": 11.7}, "nearest_atom_to_that_site_now_A": 2.22, "over_the_lowest_form_eV": {"r²SCAN+rVV10": 1.86}}, {"form": "G", "antisites": ["Al on Ni, 4.9 Å from the empty site", "Ni on Al, 4.7 Å from the empty site", "Ni on Al, 4.7 Å from the empty site"], "element_of_the_empty_site": "Ni", "emptiest_Ni_site_before_it_was_emptied": {"neighbours_A": {"Al": [2.47, 2.47, 2.47, 2.47, 2.47, 2.47, 2.47, 2.47], "Ni": [2.86, 2.86, 2.86, 2.86, 2.86, 2.86]}, "next_atom_beyond_those_A": 4.04, "Voronoi_volume_A3": 11.7}, "nearest_atom_to_that_site_now_A": 2.17, "over_the_lowest_form_eV": {"r²SCAN+rVV10": 1.91}}, {"form": "H", "antisites": ["Al on Ni, 4.0 Å from the empty site", "Ni on Al, 4.7 Å from the empty site", "Ni on Al, 4.7 Å from the empty site"], "element_of_the_empty_site": "Ni", "emptiest_Ni_site_before_it_was_emptied": {"neighbours_A": {"Al": [2.47, 2.47, 2.47, 2.47, 2.47, 2.47, 2.47, 2.47], "Ni": [2.86, 2.86, 2.86, 2.86, 2.86, 2.86]}, "next_atom_beyond_those_A": 4.04, "Voronoi_volume_A3": 11.7}, "nearest_atom_to_that_site_now_A": 2.37, "over_the_lowest_form_eV": {"r²SCAN+rVV10": 1.97}}], "main_hops": [{"hop": 1, "between_forms": ["C", "C"], "atoms_that_move_A": [["Al", 2.8]], "Al_at_the_top": {"neighbours_A": {"Ni": [2.28, 2.28, 2.28, 2.28]}, "next_atom_beyond_those_A": 3.16, "Voronoi_volume_A3": 15.5, "Bader_charge_e": 1.87}, "top_over_its_two_ends_eV": {"r²SCAN+rVV10": [1.55, 1.55]}, "top_over_the_lowest_form_eV": {"r²SCAN+rVV10": 2.06}}], "lowest_route_in_any_direction": {"hops_in_a_repeat": 1, "repeat_A": 2.86, "highest_hop": 1, "migration_barrier_eV": {"r²SCAN+rVV10": 2.06, "rev-vdW-DF2": 1.67, "RPBE+D4": 2.01}}}], "at_the_interface": [{"defect": "the Al vacancy", "searched": {"PET-MAD": {"starts": 797, "forms": 262, "paths": 459}, "r²SCAN+rVV10": {"forms": 34, "paths": 7, "further_tops_looked_at": 13}}, "forms": [{"form": "A", "antisites": ["Ni on Al, 2.4 Å from the empty site"], "element_of_the_empty_site": "Ni", "emptiest_Ni_site_before_it_was_emptied": {"height_A": -1.91, "neighbours_A": {"Al": [2.39, 2.39, 2.48, 2.48, 2.48, 2.48], "Ni": [2.8, 2.8, 2.85, 2.86]}, "next_atom_beyond_those_A": 3.82, "Voronoi_volume_A3": 15.5}, "nearest_atom_to_that_site_now_A": 2.19, "over_the_lowest_form_eV": {"r²SCAN+rVV10": 0.0}}, {"form": "B", "antisites": ["Ni on Al, 2.5 Å from the empty site"], "element_of_the_empty_site": "Ni", "emptiest_Ni_site_before_it_was_emptied": {"height_A": -3.85, "neighbours_A": {"Al": [2.47, 2.47, 2.47, 2.47, 2.48, 2.48, 2.55, 2.56], "Ni": [2.8, 2.8, 2.84, 2.84, 2.86, 2.86]}, "next_atom_beyond_those_A": 4.0, "Voronoi_volume_A3": 11.8}, "nearest_atom_to_that_site_now_A": 2.3, "over_the_lowest_form_eV": {"r²SCAN+rVV10": 0.03}}, {"form": "C", "emptiest_Al_site_before_it_was_emptied": {"height_A": -1.73, "neighbours_A": {"Ni": [2.48, 2.48, 2.48, 2.48, 2.55, 2.55], "Al": [2.86, 2.86, 2.9, 2.91]}, "next_atom_beyond_those_A": 3.69, "Voronoi_volume_A3": 16.5}, "nearest_atom_to_that_site_now_A": 2.48, "over_the_lowest_form_eV": {"r²SCAN+rVV10": 0.33}}, {"form": "D", "emptiest_Al_site_before_it_was_emptied": {"height_A": -1.73, "neighbours_A": {"Ni": [2.48, 2.48, 2.48, 2.48, 2.55, 2.55], "Al": [2.85, 2.86, 2.91, 2.91]}, "next_atom_beyond_those_A": 3.66, "Voronoi_volume_A3": 16.5}, "nearest_atom_to_that_site_now_A": 2.48, "over_the_lowest_form_eV": {"r²SCAN+rVV10": 0.33}}, {"form": "E", "emptiest_Al_site_before_it_was_emptied": {"height_A": -1.73, "neighbours_A": {"Ni": [2.48, 2.48, 2.48, 2.48, 2.55, 2.55], "Al": [2.85, 2.86, 2.91, 2.91]}, "next_atom_beyond_those_A": 3.6, "Voronoi_volume_A3": 16.6}, "nearest_atom_to_that_site_now_A": 2.48, "over_the_lowest_form_eV": {"r²SCAN+rVV10": 0.34}}, {"form": "F", "emptiest_Al_site_before_it_was_emptied": {"height_A": -1.73, "neighbours_A": {"Ni": [2.48, 2.48, 2.48, 2.48, 2.56, 2.56], "Al": [2.86, 2.86, 2.91, 2.91]}, "next_atom_beyond_those_A": 3.58, "Voronoi_volume_A3": 16.6}, "nearest_atom_to_that_site_now_A": 2.49, "over_the_lowest_form_eV": {"r²SCAN+rVV10": 0.34}}, {"form": "G", "emptiest_Al_site_before_it_was_emptied": {"height_A": -1.73, "neighbours_A": {"Ni": [2.48, 2.48, 2.48, 2.48, 2.56, 2.56], "Al": [2.86, 2.86, 2.91, 2.91]}, "next_atom_beyond_those_A": 3.6, "Voronoi_volume_A3": 16.6}, "nearest_atom_to_that_site_now_A": 2.49, "over_the_lowest_form_eV": {"r²SCAN+rVV10": 0.34}}, {"form": "H", "emptiest_Al_site_before_it_was_emptied": {"height_A": -3.82, "neighbours_A": {"Ni": [2.39, 2.39, 2.47, 2.47, 2.47, 2.47, 2.48, 2.48], "Al": [2.86, 2.86, 2.87, 2.87, 2.91, 2.91]}, "next_atom_beyond_those_A": 4.04, "Voronoi_volume_A3": 11.5}, "nearest_atom_to_that_site_now_A": 2.17, "over_the_lowest_form_eV": {"r²SCAN+rVV10": 0.49}}, {"form": "I", "emptiest_Al_site_before_it_was_emptied": {"height_A": -3.82, "neighbours_A": {"Ni": [2.39, 2.39, 2.47, 2.47, 2.47, 2.47, 2.48, 2.48], "Al": [2.86, 2.86, 2.87, 2.87, 2.9, 2.9]}, "next_atom_beyond_those_A": 4.04, "Voronoi_volume_A3": 11.5}, "nearest_atom_to_that_site_now_A": 2.17, "over_the_lowest_form_eV": {"r²SCAN+rVV10": 0.5}}], "main_hops": [{"hop": 1, "between_forms": ["E", "D"], "atoms_that_move_A": [["Al", 2.88]], "Al_at_the_top": {"height_A": -1.42, "neighbours_A": {"Ni": [2.28, 2.28, 2.44]}, "next_atom_beyond_those_A": 3.26, "Voronoi_volume_A3": 22.0, "Bader_charge_e": 1.41}, "top_over_its_two_ends_eV": {"r²SCAN+rVV10": [1.2, 1.2]}, "top_over_the_lowest_form_eV": {"r²SCAN+rVV10": 1.53}}, {"hop": 2, "between_forms": ["F", "C"], "atoms_that_move_A": [["Al", 2.88]], "Al_at_the_top": {"height_A": -1.42, "neighbours_A": {"Ni": [2.28, 2.28, 2.44]}, "next_atom_beyond_those_A": 3.25, "Voronoi_volume_A3": 22.1, "Bader_charge_e": 1.41}, "top_over_its_two_ends_eV": {"r²SCAN+rVV10": [1.2, 1.21]}, "top_over_the_lowest_form_eV": {"r²SCAN+rVV10": 1.54}}, {"hop": 3, "between_forms": ["D", "G"], "atoms_that_move_A": [["Al", 2.89]], "Al_at_the_top": {"height_A": -1.43, "neighbours_A": {"Ni": [2.28, 2.28, 2.44]}, "next_atom_beyond_those_A": 3.3, "Voronoi_volume_A3": 22.1, "Bader_charge_e": 1.41}, "top_over_its_two_ends_eV": {"r²SCAN+rVV10": [1.22, 1.21]}, "top_over_the_lowest_form_eV": {"r²SCAN+rVV10": 1.55}}, {"hop": 4, "between_forms": ["E", "G"], "atoms_that_move_A": [["Al", 2.89]], "Al_at_the_top": {"height_A": -1.44, "neighbours_A": {"Ni": [2.28, 2.28, 2.44]}, "next_atom_beyond_those_A": 3.36, "Voronoi_volume_A3": 22.0, "Bader_charge_e": 1.41}, "top_over_its_two_ends_eV": {"r²SCAN+rVV10": [1.22, 1.21]}, "top_over_the_lowest_form_eV": {"r²SCAN+rVV10": 1.56}}, {"hop": 5, "between_forms": ["C", "I"], "atoms_that_move_A": [["Al", 2.86]], "Al_at_the_top": {"height_A": -2.64, "neighbours_A": {"Ni": [2.27, 2.27, 2.31, 2.31]}, "next_atom_beyond_those_A": 3.02, "Voronoi_volume_A3": 17.7, "Bader_charge_e": 1.72}, "top_over_its_two_ends_eV": {"r²SCAN+rVV10": [1.45, 1.28]}, "top_over_the_lowest_form_eV": {"r²SCAN+rVV10": 1.78}}, {"hop": 6, "between_forms": ["H", "E"], "atoms_that_move_A": [["Al", 2.86]], "Al_at_the_top": {"height_A": -2.64, "neighbours_A": {"Ni": [2.27, 2.27, 2.31, 2.31]}, "next_atom_beyond_those_A": 3.02, "Voronoi_volume_A3": 17.7, "Bader_charge_e": 1.72}, "top_over_its_two_ends_eV": {"r²SCAN+rVV10": [1.29, 1.45]}, "top_over_the_lowest_form_eV": {"r²SCAN+rVV10": 1.78}}, {"hop": 7, "between_forms": ["F", "H"], "atoms_that_move_A": [["Al", 2.86]], "Al_at_the_top": {"height_A": -2.65, "neighbours_A": {"Ni": [2.27, 2.27, 2.31, 2.31]}, "next_atom_beyond_those_A": 3.02, "Voronoi_volume_A3": 17.7, "Bader_charge_e": 1.72}, "top_over_its_two_ends_eV": {"r²SCAN+rVV10": [1.45, 1.3]}, "top_over_the_lowest_form_eV": {"r²SCAN+rVV10": 1.79}}], "lowest_route_along_[001]": {"hops_in_a_repeat": 3, "repeat_A": {"[001]": 8.57, "[1-10]": 0.0}, "highest_hop": 4, "migration_barrier_eV": {"r²SCAN+rVV10": 1.56, "rev-vdW-DF2": 1.24, "RPBE+D4": 1.15}}, "lowest_route_along_[1-10]": {"hops_in_a_repeat": 8, "repeat_A": {"[001]": 0.0, "[1-10]": 12.12}, "highest_hop": 7, "migration_barrier_eV": {"r²SCAN+rVV10": 1.79, "rev-vdW-DF2": 1.42, "RPBE+D4": 1.63}}}], "result": {"in the perfect crystal": {"migration_barrier_eV": {"r²SCAN+rVV10": 2.06, "rev-vdW-DF2": 1.67, "RPBE+D4": 2.01}}, "along [001]": {"migration_barrier_eV": {"r²SCAN+rVV10": 1.56, "rev-vdW-DF2": 1.24, "RPBE+D4": 1.15}}, "along [1-10]": {"migration_barrier_eV": {"r²SCAN+rVV10": 1.79, "rev-vdW-DF2": 1.42, "RPBE+D4": 1.63}}, "segregation_energy_eV_negative_if_bound": {"r²SCAN+rVV10": 0.13, "rev-vdW-DF2": 0.16, "RPBE+D4": 0.11}, "easiest_top_over_the_lowest_state_in_the_perfect_crystal_eV": {"r²SCAN+rVV10": 1.69, "rev-vdW-DF2": 1.4, "RPBE+D4": 1.26}, "easiest_direction_less_the_perfect_crystal_eV": {"r²SCAN+rVV10": -0.51, "rev-vdW-DF2": -0.43, "RPBE+D4": -0.86}, "agreement": "The methods agree on the sign. In r²SCAN+rVV10, rev-vdW-DF2 and RPBE+D4 the migration barrier is lower along the interface. They span 0.43 eV, or 50% of the largest.", "with_the_segregation_energy_counted": {"about": "That difference plus the segregation energy is the change in the activation energy of the flux that this defect carries, while it's dilute and in equilibrium with the perfect crystal. A strongly bound one soon fills its sites, and then gains less. Another defect may carry more.", "easiest_direction_less_the_perfect_crystal_eV": {"r²SCAN+rVV10": -0.37, "rev-vdW-DF2": -0.27, "RPBE+D4": -0.75}, "agreement": "The methods agree on the sign. In r²SCAN+rVV10, rev-vdW-DF2 and RPBE+D4 that flux has a lower activation energy along the interface. They span 0.48 eV, or 64% of the largest."}, "log10_rates": {"about": "The common logarithm of (kT/h) exp(−E/kT), per second, with that migration barrier as E. The prefactor is assumed, and entropies and correlation are left out, so it may be off by a few powers of ten. It's for a defect that is already there.", "at_100_C": {"easiest direction": {"r²SCAN+rVV10": -8.2, "rev-vdW-DF2": -3.9, "RPBE+D4": -2.6, "spread": 5.6}, "perfect crystal": {"r²SCAN+rVV10": -14.9, "rev-vdW-DF2": -9.7, "RPBE+D4": -14.3, "spread": 5.2}}, "at_400_C": {"easiest direction": {"r²SCAN+rVV10": 1.5, "rev-vdW-DF2": 3.9, "RPBE+D4": 4.5, "spread": 3.0}, "perfect crystal": {"r²SCAN+rVV10": -2.3, "rev-vdW-DF2": 0.6, "RPBE+D4": -1.9, "spread": 2.9}}}}, "structures": {"of": "the Al vacancy, at the interface, relaxed in r²SCAN+rVV10", "cell_A": [[8.5725, 0.0, 0.0], [0.0, 12.1234, 0.0], [-4.1205, 0.0, 20.717]], "interface_at_z_A": 10.36, "symbols": "Ni Ni Ni Ni Ni Ni Ni Ni Ni C C C C C C C C C C C C C C C C C C C C C C C C C C C C C C C C C C C C C C C C Al Al Al Al Al Al Al Al Al Ni Ni Ni Ni Ni Ni Ni Ni Ni Ni Ni Ni Ni Ni Ni Ni Ni Ni Ni Ni Ni Ni Ni Ni Ni Ni Ni Ni Ni Ni Ni Ni Ni Ni Ni Ni Ni Ni Ni Ni Ni Ni Ni Ni Ni C C C C C C C C C C C C C C C C C C C C C C C C C C C C C C C C C C C C C C C C Al Al Al Al Al Al Al Al Al Al Al Al Al Al Al Al Al Al Al Al Al Al Al Al Al Al Al Al Al Al Al Al Al Al Al Al Al Al Al Al Al Al Al Al", "lowest_form_A": [[2.26, 12.11, 19.26], [2.27, 4.03, 19.25], [2.27, 8.07, 19.25], [-3.45, 12.11, 19.26], [-3.45, 4.03, 19.26], [-3.45, 8.07, 19.26], [-0.59, 12.11, 19.25], [-0.59, 4.03, 19.25], [-0.59, 8.07, 19.25], [-0.82, 1.2, 15.52], [-0.1, 2.41, 15.52], [-0.82, 3.62, 15.52], [-0.1, 4.84, 15.52], [-0.82, 6.05, 15.52], [-0.1, 7.26, 15.52], [-0.82, 8.47, 15.52], [-0.1, 9.69, 15.52], [-0.82, 10.9, 15.52], [-0.1, 12.11, 15.52], [1.33, 2.41, 15.52], [2.04, 3.62, 15.52], [1.33, 4.84, 15.52], [2.04, 6.05, 15.52], [1.33, 7.26, 15.52], [2.04, 8.47, 15.52], [1.33, 9.69, 15.52], [2.04, 10.9, 15.52], [1.33, 12.11, 15.52], [2.04, 1.2, 15.52], [3.47, 1.2, 15.52], [4.19, 2.41, 15.52], [3.47, 3.62, 15.52], [4.19, 4.84, 15.52], [3.47, 6.05, 15.52], [4.19, 7.26, 15.52], [3.47, 8.47, 15.52], [4.19, 9.69, 15.52], [3.47, 10.9, 15.52], [4.19, 12.11, 15.52], [-2.96, 2.41, 15.52], [-2.24, 3.62, 15.52], [-2.96, 4.84, 15.52], [-2.24, 6.05, 15.52], [-2.96, 7.26, 15.52], [-2.24, 8.47, 15.52], [-2.96, 9.68, 15.52], [-2.24, 10.9, 15.52], [-2.96, 12.11, 15.52], [-2.24, 1.2, 15.52], [3.7, 2.01, 19.08], [3.7, 6.05, 19.07], [3.7, 10.09, 19.08], [-2.02, 2.01, 19.08], [-2.02, 6.05, 19.07], [-2.02, 10.09, 19.08], [0.84, 2.01, 19.08], [0.84, 6.05, 19.08], [0.84, 10.09, 19.08], [6.39, 2.01, 0.47], [6.39, 6.05, 0.47], [6.39, 10.09, 0.49], [0.67, 2.01, 0.47], [0.67, 6.05, 0.47], [0.67, 10.09, 0.49], [3.53, 2.01, 0.47], [3.53, 6.05, 0.47], [3.53, 10.09, 0.48], [6.39, 4.03, 2.47], [6.38, 8.07, 2.46], [6.39, 12.11, 2.46], [0.67, 4.03, 2.46], [0.68, 8.07, 2.48], [0.68, 12.1, 2.48], [3.53, 4.03, 2.48], [3.52, 8.07, 2.47], [3.52, 12.11, 2.47], [6.39, 6.04, 4.51], [6.34, 10.09, 4.55], [6.39, 2.01, 4.51], [0.67, 6.06, 4.5], [0.7, 10.09, 4.55], [0.67, 1.99, 4.5], [3.53, 6.05, 4.5], [3.54, 10.09, 4.55], [3.53, 2.0, 4.5], [6.37, 8.09, 6.49], [6.37, 12.08, 6.5], [6.4, 4.03, 6.51], [0.65, 8.09, 6.49], [0.65, 12.09, 6.49], [0.67, 4.03, 6.5], [3.55, 8.02, 6.47], [3.55, 12.15, 6.47], [3.53, 4.03, 6.51], [6.45, 10.09, 8.4], [6.4, 2.03, 8.44], [6.4, 6.02, 8.44], [0.56, 10.09, 8.38], [0.68, 1.99, 8.44], [0.68, 6.06, 8.44], [2.18, 10.09, 6.62], [3.52, 1.94, 8.44], [3.52, 6.11, 8.44], [-0.89, 1.2, 12.18], [0.53, 1.2, 12.18], [-0.89, 3.62, 12.18], [0.53, 3.62, 12.18], [-0.89, 6.05, 12.18], [0.53, 6.05, 12.17], [-0.89, 8.47, 12.17], [0.53, 8.47, 12.16], [-0.89, 10.9, 12.17], [0.53, 10.9, 12.16], [1.25, 2.41, 12.18], [2.68, 2.41, 12.18], [1.25, 4.84, 12.18], [2.68, 4.84, 12.18], [1.25, 7.26, 12.16], [2.68, 7.26, 12.16], [1.25, 9.69, 12.16], [2.68, 9.69, 12.15], [1.25, 12.11, 12.17], [2.68, 12.11, 12.16], [3.4, 1.2, 12.17], [4.82, 1.2, 12.18], [3.4, 3.62, 12.18], [4.82, 3.62, 12.18], [3.4, 6.05, 12.17], [4.82, 6.05, 12.17], [3.4, 8.47, 12.15], [4.82, 8.47, 12.16], [3.4, 10.9, 12.16], [4.82, 10.9, 12.16], [5.54, 2.41, 12.18], [-1.61, 2.41, 12.18], [5.54, 4.84, 12.18], [-1.61, 4.84, 12.18], [5.54, 7.26, 12.17], [-1.61, 7.26, 12.17], [5.54, 9.69, 12.16], [-1.61, 9.69, 12.17], [5.54, 12.11, 12.17], [-1.61, 12.11, 12.18], [7.82, 4.03, 0.45], [7.82, 8.07, 0.45], [7.82, 12.11, 0.45], [2.1, 4.03, 0.45], [2.1, 8.07, 0.45], [2.1, 12.11, 0.45], [4.96, 4.03, 0.45], [4.96, 8.07, 0.45], [4.96, 12.11, 0.45], [7.82, 6.05, 2.48], [7.82, 10.09, 2.52], [7.82, 2.0, 2.48], [2.1, 6.05, 2.48], [2.11, 10.09, 2.5], [2.1, 2.0, 2.48], [4.96, 6.05, 2.48], [4.95, 10.09, 2.5], [4.96, 2.01, 2.48], [-0.77, 8.07, 4.49], [-0.76, 12.1, 4.49], [-0.75, 4.03, 4.5], [2.11, 8.1, 4.53], [2.11, 12.08, 4.53], [2.1, 4.03, 4.5], [4.96, 8.06, 4.49], [4.96, 12.11, 4.49], [4.96, 4.03, 4.5], [-0.76, 10.09, 6.47], [-0.75, 1.98, 6.52], [-0.75, 6.06, 6.52], [2.1, 2.01, 6.52], [2.1, 6.04, 6.52], [4.81, 10.09, 6.67], [4.96, 2.01, 6.53], [4.96, 6.04, 6.52], [-0.76, 12.12, 8.63], [-0.73, 4.02, 8.62], [-0.76, 8.06, 8.64], [2.11, 12.0, 8.45], [2.12, 4.03, 8.62], [2.1, 8.18, 8.45], [5.01, 12.11, 8.58], [4.93, 4.02, 8.62], [5.0, 8.06, 8.58]], "top_of_the_easiest_route_A": [[2.26, 12.11, 19.26], [2.27, 4.03, 19.25], [2.27, 8.07, 19.25], [-3.45, 12.11, 19.26], [-3.45, 4.03, 19.26], [-3.45, 8.07, 19.26], [-0.59, 12.11, 19.25], [-0.59, 4.03, 19.25], [-0.59, 8.07, 19.25], [-0.82, 1.2, 15.52], [-0.1, 2.41, 15.52], [-0.82, 3.62, 15.52], [-0.1, 4.84, 15.52], [-0.82, 6.05, 15.52], [-0.1, 7.26, 15.52], [-0.82, 8.47, 15.52], [-0.1, 9.69, 15.52], [-0.82, 10.9, 15.52], [-0.1, 12.11, 15.52], [1.33, 2.41, 15.52], [2.04, 3.62, 15.52], [1.33, 4.84, 15.52], [2.04, 6.05, 15.52], [1.33, 7.26, 15.52], [2.04, 8.47, 15.52], [1.33, 9.69, 15.52], [2.04, 10.9, 15.52], [1.33, 12.11, 15.52], [2.04, 1.2, 15.52], [3.47, 1.2, 15.52], [4.19, 2.41, 15.52], [3.47, 3.62, 15.52], [4.19, 4.84, 15.52], [3.47, 6.05, 15.52], [4.19, 7.26, 15.52], [3.47, 8.47, 15.52], [4.19, 9.69, 15.52], [3.47, 10.9, 15.52], [4.19, 12.11, 15.52], [-2.96, 2.41, 15.52], [-2.24, 3.62, 15.52], [-2.96, 4.84, 15.52], [-2.24, 6.05, 15.52], [-2.96, 7.26, 15.52], [-2.24, 8.47, 15.52], [-2.96, 9.68, 15.52], [-2.24, 10.9, 15.52], [-2.96, 12.11, 15.52], [-2.24, 1.2, 15.52], [3.7, 2.01, 19.08], [3.7, 6.05, 19.07], [3.7, 10.09, 19.08], [-2.02, 2.01, 19.08], [-2.02, 6.05, 19.07], [-2.02, 10.09, 19.08], [0.84, 2.01, 19.08], [0.84, 6.05, 19.08], [0.84, 10.09, 19.08], [6.39, 2.01, 0.48], [6.38, 6.05, 0.46], [6.39, 10.09, 0.48], [0.67, 2.01, 0.48], [0.67, 6.05, 0.46], [0.67, 10.09, 0.48], [3.53, 2.0, 0.48], [3.53, 6.05, 0.47], [3.53, 10.09, 0.48], [6.38, 4.03, 2.46], [6.38, 8.07, 2.46], [6.39, 12.11, 2.48], [0.67, 4.03, 2.46], [0.67, 8.07, 2.46], [0.67, 12.11, 2.48], [3.53, 4.03, 2.47], [3.53, 8.07, 2.47], [3.53, 12.11, 2.48], [6.39, 6.05, 4.49], [6.38, 10.09, 4.53], [6.38, 2.0, 4.53], [0.67, 6.05, 4.49], [0.67, 10.09, 4.53], [0.67, 2.0, 4.53], [3.53, 6.05, 4.52], [3.53, 10.09, 4.52], [3.53, 2.0, 4.52], [6.4, 8.07, 6.49], [6.35, 12.11, 6.55], [6.4, 4.03, 6.49], [0.66, 8.07, 6.49], [0.7, 12.11, 6.55], [0.66, 4.03, 6.49], [3.53, 8.05, 6.5], [3.53, 12.11, 6.48], [3.53, 4.05, 6.5], [6.39, 10.09, 8.45], [6.4, 2.01, 8.45], [6.42, 6.05, 8.42], [0.66, 10.09, 8.45], [0.66, 2.01, 8.45], [0.63, 6.05, 8.42], [3.53, 9.89, 8.4], [3.53, 2.2, 8.4], [3.53, 6.05, 8.42], [-0.89, 1.2, 12.16], [0.53, 1.2, 12.16], [-0.89, 3.62, 12.17], [0.53, 3.62, 12.17], [-0.89, 6.05, 12.18], [0.53, 6.05, 12.18], [-0.89, 8.47, 12.17], [0.53, 8.47, 12.17], [-0.89, 10.9, 12.16], [0.53, 10.9, 12.16], [1.25, 2.41, 12.17], [2.68, 2.41, 12.18], [1.25, 4.84, 12.18], [2.68, 4.84, 12.18], [1.25, 7.26, 12.18], [2.68, 7.26, 12.18], [1.25, 9.69, 12.17], [2.68, 9.69, 12.18], [1.25, 12.11, 12.16], [2.68, 12.11, 12.17], [3.4, 1.2, 12.18], [4.82, 1.2, 12.18], [3.4, 3.62, 12.18], [4.82, 3.62, 12.17], [3.4, 6.05, 12.18], [4.82, 6.05, 12.18], [3.4, 8.47, 12.18], [4.82, 8.47, 12.17], [3.4, 10.9, 12.18], [4.82, 10.9, 12.18], [5.54, 2.41, 12.18], [-1.61, 2.41, 12.17], [5.54, 4.84, 12.18], [-1.61, 4.84, 12.18], [5.54, 7.26, 12.18], [-1.61, 7.26, 12.18], [5.54, 9.69, 12.18], [-1.61, 9.69, 12.17], [5.54, 12.11, 12.17], [-1.61, 12.11, 12.16], [7.82, 4.03, 0.45], [7.82, 8.07, 0.45], [7.81, 12.11, 0.46], [2.1, 4.03, 0.45], [2.1, 8.07, 0.45], [2.1, 12.11, 0.46], [4.96, 4.03, 0.45], [4.96, 8.07, 0.45], [4.96, 12.11, 0.46], [7.82, 6.05, 2.47], [7.81, 10.09, 2.49], [7.82, 2.0, 2.49], [2.1, 6.05, 2.48], [2.1, 10.09, 2.49], [2.1, 2.01, 2.49], [4.95, 6.05, 2.48], [4.96, 10.09, 2.49], [4.96, 2.01, 2.49], [-0.76, 8.07, 4.48], [-0.76, 12.11, 4.54], [-0.76, 4.02, 4.48], [2.1, 8.07, 4.49], [2.09, 12.11, 4.5], [2.1, 4.03, 4.49], [4.96, 8.07, 4.49], [4.96, 12.11, 4.51], [4.96, 4.03, 4.49], [-0.76, 10.1, 6.54], [-0.76, 2.0, 6.54], [-0.76, 6.05, 6.49], [2.1, 10.09, 6.54], [2.1, 2.0, 6.54], [2.08, 6.05, 6.52], [4.96, 10.09, 6.55], [4.96, 2.0, 6.55], [4.97, 6.05, 6.52], [-0.76, 12.11, 8.58], [-0.76, 4.0, 8.62], [-0.76, 8.1, 8.62], [3.54, 12.11, 8.92], [2.06, 4.08, 8.62], [2.06, 8.02, 8.62], [4.99, 4.08, 8.62], [4.99, 8.02, 8.62]]}, "run_times": ["r²SCAN+rVV10 stresses of the perfect crystal, for its lattice, in the DFT code (2 atoms): 11 s on 16 vCPUs (AMD EPYC).", "search for forms and paths on the learned potential PET-MAD (187 atoms): 11,304 s on 16 vCPUs (Intel Xeon).", "r²SCAN+rVV10 relaxations of forms, paths and saddles in the DFT code, 50 runs (127 to 187 atoms): 180 to 4,592 s each on 8 vCPUs (AMD EPYC, Intel Xeon).", "search for forms and paths on the learned potential PET-MAD, 8 runs (127 to 187 atoms): 6 to 2,017 s each on 8 vCPUs (AMD EPYC).", "r²SCAN+rVV10 single point, with a search for lower electronic states, in the DFT code, 16 runs (187 atoms): 526 to 2,649 s each on 16 vCPUs (AMD EPYC, Intel Xeon, Intel Xeon 6975P-C).", "rev-vdW-DF2 stresses of the perfect crystal, for its lattice, in the DFT code (2 atoms): 11 s on 16 vCPUs (AMD EPYC).", "rev-vdW-DF2 single point, with a search for lower electronic states, in the DFT code, 6 runs (187 atoms): 276 to 978 s each on 16 vCPUs (AMD EPYC, Intel Xeon, Intel Xeon Platinum 8259CL).", "RPBE+D4 stresses of the perfect crystal, for its lattice, in the DFT code (2 atoms): 8 s on 16 vCPUs (AMD EPYC).", "RPBE+D4 single point, with a search for lower electronic states, in the DFT code, 6 runs (187 atoms): 278 to 413 s each on 16 vCPUs (AMD EPYC, Intel Xeon).", "r²SCAN+rVV10 single point, with a search for lower electronic states, in the DFT code, 2 runs (127 to 188 atoms): 42 s each on one H100.", "rev-vdW-DF2 single point, with a search for lower electronic states, in the DFT code, 2 runs (128 to 188 atoms): 24 to 26 s each on one H100.", "RPBE+D4 single point, with a search for lower electronic states, in the DFT code, 2 runs (128 to 188 atoms): 20 to 32 s each on one H100.", "r²SCAN+rVV10 single point, with a search for lower electronic states, in the DFT code, 9 runs (127 to 128 atoms): 30 to 40 s each on one H200.", "rev-vdW-DF2 single point, with a search for lower electronic states, in the DFT code, 2 runs (127 atoms): 21 to 23 s each on one H200.", "RPBE+D4 single point, with a search for lower electronic states, in the DFT code, 2 runs (127 atoms): 22 to 34 s each on one H200."]}